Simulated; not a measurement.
{"formula": "SrPt2S3", "space_group": "P4_12_12", "property": "Bader charges", "method": {"name": "r²SCAN, with Bader's analysis of the density", "program": "our DFT code", "known_error": "In our tests on over 100 crystals, our DFT code's and VASP's mean charges of an element differed by 0.01 e in the median, and by about 0.3 e at most, in perchlorates, where our DFT code's match a calculation with all the electrons."}, "notes": ["Sites are numbered by element in the order of the structure's list, and are given only where an element's atoms differ by 0.05 e or more.", "A Bader charge is not an oxidation state: in a salt it's usually smaller, and in an alloy it also counts how the atoms share the space.", "Our own script averages the atoms' charges, and gives any maximum of the density on a bond between two like atoms of a non-metal or metalloid to those atoms.", "The values leave out spin–orbit coupling.", "The remaining notes are on the crystal's structure and ground state.", "The gap in r²SCAN is typically 20 to 30% too narrow, by our tests."], "values": {"mean_charges_e": {"Sr": 1.6, "Pt": 0.17, "S": -0.64}, "charges_of_unlike_sites_e": {"S1": -0.31, "S2": -0.81}, "mean_basin_volumes_Å3": {"Sr": 21.3, "Pt": 22.8, "S": 23.9}}, "structure": {"cell": {"a": 6.759, "c": 12.145}, "sites": [["Sr", "4a", 0.1903, 0.1903, 0], ["Pt", "8b", 0.0013, 0.2478, 0.376], ["S", "4a", 0.7473, 0.7473, 0], ["S", "8b", 0.1568, 0.2509, 0.7494]], "relaxed_in": "r²SCAN", "starting_structure": "a guess, made by putting other elements into another crystal's structure, and relaxing or resizing it with learned potentials"}, "ground_state": {"method": "r²SCAN", "program": "our DFT code", "energy_above_hull_meV_per_atom": 86, "magnetic_order": "none"}, "run_times": {"this_property": ["Our DFT code, r²SCAN single point with Bader charges (24 atoms, 64 k-points): 76 s on 4 vCPUs (Intel Xeon)."]}}